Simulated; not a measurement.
{"reaction": "RuOF4 + AlH3 → RuH(O)F3 + AlH2F", "what": "Exchange of ligands in the gas: F on Ru changes places with H on the Al of AlH3.", "about": "One reaction of two uncharged molecules in the gas. The first is a precursor for atomic layer or chemical vapour deposition, a fragment of one or the product of its earlier exchanges, and the other a co-reactant, etchant, by-product or radical that it may meet. Such reactions run where doses overlap, and are only analogues of those on a surface. The reaction was listed by rule, so the same pair may react faster in another way, and its molecules may never have been made. Each is taken as a monomer, though some, such as BH3 and many of Al's, dimerise. Formulas show which atoms are joined, and no multiple bonds.", "method": {"program": "PySCF 2.15.1, in Gaussian basis sets with density fitting. Elements beyond Kr have scalar-relativistic core potentials, and lighter ones no relativity.", "search": "The learned potential OrbMol-v2 searched each molecule's shapes, conformers and spins. It sought the path from random guesses with the bonds half made, and by drawing the free molecules together, and followed each saddle down on both sides. Isomers of one complex are taken to interconvert freely.", "structures": "The lowest few forms of each molecule and the lowest path's saddles were relaxed in ωB97X-D3(BJ), in def2-TZVP with def2-SVP on C and H. So were that path's intermediates, and the reactants' complex and the deepest one where the potential binds them by over 34 kJ/mol, in one whole spin. That functional also gave the harmonic vibrations (by finite differences), the dipoles, the Mayer bond orders and the Hirshfeld charges, whose free atoms are spherical, spin-restricted Hartree–Fock ones.", "energies": "Single points on those structures in def2-TZVPD, with no counterpoise correction. ωB97M-V is the main method, and each molecule has the spin that is lowest in it. Open shells are unrestricted, and so is a singlet saddle, pair's complex or molecule with a partly filled d shell, where ωB97X-D3(BJ) finds that lower. Those states were tested for stability only in that functional, from which the others start. The d⁰ molecules of Cr, Ru and Os were tested too, unless a doubt says otherwise, but are taken as open shells only where all four functionals prefer that by 8 kJ/mol or more, since exact exchange favours it. Other singlet molecules are restricted and untested. r²SCAN has no exact exchange, and usually puts barriers too low. Spin–orbit coupling is left out, but for the levels of free O, OH and halogen atoms, which are from separate first-order PBE0 runs in our DFT code.", "CCSD(T)": "On restricted Hartree–Fock orbitals with a frozen core, in def2-TZVPP, plus MP2's change on going to def2-QZVPP. It isn't extrapolated to a complete basis. Transition metals' outer s and p shells, and the d shells of Ga to Br and In to I, are correlated in these valence bases with no counterpoise correction, which overbinds their saddles and complexes (by up to 26 kJ/mol, or 39%, in a few tests in MP2).", "thermal_terms": "Ideal gases at 1 bar, of rigid rotors with unscaled harmonic vibrations, each in one conformer. The entropy of modes under about 100 cm⁻¹ is damped by Grimme's formula. All the methods share these terms.", "rates": "Transition-state theory from the free reactants over each saddle, with Eckart's tunnelling. That is in series with their meeting, as hard spheres 5 Å across, and with the products' parting, by detailed balance with such a meeting (or for a single product, with its falling apart at kT/h). They're forward rates, in the limit of high pressure, with any complex in a steady state. An error of 10 kJ/mol changes one eightfold at 300 °C. The shared entropies' error can be tenfold too, and isn't in the spread."}, "known_errors": ["Against measurements on small molecules, ωB97M-V missed three of our five marks. Its reaction enthalpies are off by 7 kJ/mol on average (8%) in 27 cases with no transition metal, which passed, and by 20 (24%) in 14 with one, which missed. Its 16 rates of abstraction are off threefold on average, which passed. Its 12 other rates are off twentyfold, and their changes between like cases by 106%, which missed. The worst are its only two of transition metals: Ti(NMe2)4 with NH3 is ten million times too slow, for no known reason, and Fe(CO)4 with H2, which changes spin, 20,000 times too fast. Its 20 activation energies are off by 7 kJ/mol (42%), which missed. In that order CCSD(T), which lacks that Ti case, is off by 6%, 16%, elevenfold, eightfold and 21%. Four more cases have no calculated rate. Nearly all the rates are of silanes and germanes, and none is of Mo, W, Ru, Rh or Ir, nor of an exchange between centres, a silylation, an addition to an oxo or a transfer of O.", "In 47 random cases with a rate, most of them small, a separate search from other random starts gave one over ten times higher in 1 (2%), by 300,000 times, and over ten times lower in 2.", "DFT refines only the potential's lowest saddle for a stage, unless that fails. "], "molecules": {"RuOF4": {"spin": "singlet", "other_spins_over_it_kJ_mol": {"triplet": {"ωB97M-V": 39.7, "PW6B95-D3(BJ)": 29.9, "PBE0-D3(BJ)": 22.1, "r²SCAN-D4": 12.0}}, "reacting_bonds": ["Ru–F 1.83 Å, order 0.83"], "charges_e": ["Ru +1.00"], "dipole_D": 2.36, "symmetry_number": 4}, "AlH3": {"spin": "singlet", "reacting_bonds": ["Al–H 1.59 Å, order 0.95"], "charges_e": ["Al +0.49"], "dipole_D": 0.0, "symmetry_number": 6}, "RuH(O)F3": {"spin": "singlet", "reacting_bonds": ["Ru–H 1.56 Å, order 0.89"], "charges_e": ["Ru +0.88"], "dipole_D": 2.66, "symmetry_number": 1}, "AlH2F": {"spin": "singlet", "reacting_bonds": ["Al–F 1.66 Å, order 1.08"], "charges_e": ["Al +0.61"], "dipole_D": 1.37, "symmetry_number": 2}}, "reaction_enthalpy_at_298_K_kJ_mol": {"ωB97M-V": -229.2, "PW6B95-D3(BJ)": -222.7, "PBE0-D3(BJ)": -218.1, "r²SCAN-D4": -201.3, "CCSD(T)": -234.1, "range": "32.8 kJ/mol, 15% of their mean size", "signs": "agree"}, "of_which_zero_point_kJ_mol": 6.4, "reaction_entropy_at_298_K_J_mol_K": 29.3, "ωB97M-V_reaction_free_energy_at_1_bar_kJ_mol": {"100 °C": -240.1, "200 °C": -243.0, "300 °C": -245.8, "400 °C": -248.6}, "paths": [{"whole_spin": "singlet", "tries": 128, "path": "The lowest that one search found. A lower one may exist.", "another_search": "Those tries were in two searches, of which the other gave a path that DFT didn't confirm whole.", "stages": [{"saddle_between": "the reactants' complex and the products' complex, by descents in DFT", "imaginary_mode_cm-1": "39i", "enthalpy_over_the_free_reactants_at_298_K_kJ_mol": {"ωB97M-V": -44.8, "PW6B95-D3(BJ)": -51.1, "PBE0-D3(BJ)": -47.4, "r²SCAN-D4": -59.8, "CCSD(T)": -49.1, "range": "15.0 kJ/mol, 30% of their mean size", "signs": "agree"}, "of_which_zero_point_kJ_mol": 7.8, "entropy_at_298_K_J_mol_K": -138.7, "parting": ["Ru–F 1.92 Å, order 0.58", "Al–H 1.61 Å, order 0.86"], "forming": ["Ru–H 2.85 Å, order 0.09", "Al–F 1.99 Å, order 0.31"], "charge_on_the_first_reactants_atoms_e": 0.24, "structure_Å": "Ru 0.00 0.00 0.00; F 1.04 -1.24 -0.80; F 0.43 0.79 1.57; F -0.50 -1.48 1.12; F 1.21 1.20 -0.68; O -1.31 0.33 -0.80; Al -2.00 -1.12 2.38; H -2.24 0.34 1.73; H -1.32 -1.20 3.81; H -2.97 -2.27 1.86"}], "lowest_complexes_found": [{"what": "the products' complex", "enthalpy_over_the_free_reactants_at_298_K_kJ_mol": {"ωB97M-V": -343.4, "PW6B95-D3(BJ)": -335.3, "PBE0-D3(BJ)": -323.2, "r²SCAN-D4": -321.7, "range": "21.7 kJ/mol, 7% of their mean size", "signs": "agree"}, "entropy_at_298_K_J_mol_K": -138.1, "parting": ["Ru–F 2.17 Å, order 0.34", "Al–H 3.09 Å, order 0.00"], "forming": ["Ru–H 1.56 Å, order 0.88", "Al–F 1.79 Å, order 0.62"], "other_bonds_between_the_two": ["F–Al 1.84 Å, order 0.54"], "charge_on_the_first_reactants_atoms_e": -0.12}, {"what": "the reactants' complex", "enthalpy_over_the_free_reactants_at_298_K_kJ_mol": {"ωB97M-V": -42.5, "PW6B95-D3(BJ)": -48.5, "PBE0-D3(BJ)": -44.8, "r²SCAN-D4": -57.0, "range": "14.5 kJ/mol, 30% of their mean size", "signs": "agree"}, "entropy_at_298_K_J_mol_K": -119.2, "parting": ["Ru–F 1.92 Å, order 0.58", "Al–H 1.61 Å, order 0.87"], "forming": ["Ru–H 2.88 Å, order 0.08", "Al–F 1.99 Å, order 0.30"], "charge_on_the_first_reactants_atoms_e": 0.25}]}], "rates": {"°C": [100, 200, 300, 400], "log10_rate_constant_cm3_per_molecule_and_s": {"ωB97M-V": [-9.4, -9.4, -9.6, -9.9], "PW6B95-D3(BJ)": [-9.4, -9.3, -9.4, -9.5], "PBE0-D3(BJ)": [-9.4, -9.3, -9.5, -9.7], "r²SCAN-D4": [-9.4, -9.3, -9.3, -9.3], "CCSD(T)": [-9.4, -9.3, -9.4, -9.6], "range": [0.0, 0.1, 0.3, 0.6]}, "ωB97M-V_log10_chance_per_collision": [0.0, -0.1, -0.3, -0.6], "ωB97M-V_limited_at_300_°C_by": "a saddle", "ωB97M-V_tunnelling_factor_at_the_highest_saddle": [1.0, 1.0, 1.0, 1.0]}, "doubts": ["Some of these results are doubtful; see the notes after them."], "notes_on_the_results": {"doubts": ["In ωB97X-D3(BJ) RuH(O)F3 has a triplet form at least 104 kJ/mol lower, in which a new H–O bond has formed, so it may not last.", "Its highest saddle lies below the free reactants in electronic energy, where transition-state theory overstates the rate. No barrier was sought on the way into the complex before it."]}, "run_times": ["search over shapes, conformers and spins, with the learned potential OrbMol-v2, 4 runs (4 to 6 atoms): 10 to 29 s each on 4 vCPUs (AMD EPYC, Intel Xeon).", "ωB97X-D3(BJ) relaxations and vibrations, and single points in four functionals, in PySCF, 2 runs (6 atoms): 1,578 to 3,253 s each on 16 vCPUs (AMD EPYC).", "ωB97X-D3(BJ) relaxations and vibrations, and single points in four functionals, in PySCF, 2 runs (4 atoms): 15 to 22 s each on 4 vCPUs (AMD EPYC).", "search for a reaction's path, with the learned potential OrbMol-v2, 2 runs (10 atoms): 219 to 247 s each on 16 vCPUs (AMD EPYC, Intel Xeon).", "ωB97X-D3(BJ) single points along a path, and a saddle search from its top, in PySCF (10 atoms): 4,198 s on 8 vCPUs (AMD EPYC).", "ωB97X-V single points along a path, and a saddle search from its top, in PySCF (10 atoms): 3,577 s on 32 vCPUs (AMD EPYC).", "ωB97X-D3(BJ) relaxation of a complex, its vibrations, and single points in four functionals, in PySCF, 2 runs (10 atoms): 838 to 857 s each on 8 vCPUs (AMD EPYC).", "ωB97X-D3(BJ) saddle search and vibrations, and single points in four functionals, in PySCF (10 atoms): 1,707 s on 8 vCPUs (AMD EPYC).", "CCSD(T) in a triple-zeta basis, and MP2 in that and a quadruple-zeta one, in PySCF (10 atoms): 1,634 s on 16 vCPUs (AMD EPYC).", "CCSD(T) in a triple-zeta basis, and MP2 in that and a quadruple-zeta one, in PySCF, 2 runs (6 atoms): 260 to 455 s each on 8 vCPUs (AMD EPYC, Intel Xeon).", "CCSD(T) in a triple-zeta basis, and MP2 in that and a quadruple-zeta one, in PySCF, 2 runs (4 atoms): 7 to 49 s each on 4 vCPUs (AMD EPYC)."]}